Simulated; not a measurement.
{"formula": "Cs2CeP2S7", "space_group": "C2", "property": "band gap", "method": {"name": "HSE06, without phonons or spin–orbit coupling", "program": "dft", "known_error": "We have no test on such magnets, and in our tests on 44 magnetic insulators of 3d metals HSE06 missed the measured gap by 0.7 eV on average."}, "notes": ["The least direct gap is taken within one spin.", "Coordinates of k are in the reciprocal axes of the conventional cell.", "The remaining notes are on the crystal's structure and ground state.", "r²SCAN leaves the 4f electron of trivalent Ce at the Fermi level, which can make an insulator a metal. A partly filled 4f shell has several states in r²SCAN, and a calculation can end in one that is up to 0.1 eV per atom above the lowest.", "r²SCAN+rVV10 can choose the wrong magnetic order, or give one to a crystal that really has none."], "caution": "The crystal's structure or ground state is in some doubt; see the notes after the results.", "structure": {"cell": {"a": 22.886, "b": 6.891, "c": 9.151, "beta": 101.02}, "sites": [["Cs", "4c", 0.0252, -0.0027, 0.2498], ["Cs", "4c", 0.1979, 1, 0.8659], ["Ce", "4c", 0.1567, 0.515, 0.4513], ["P", "4c", 0.0303, 0.4969, 0.6102], ["P", "4c", 0.2028, 0.9749, 0.2831], ["S", "4c", 0.023, 0.4968, 0.2393], ["S", "4c", 0.0803, 0.7407, 0.6051], ["S", "4c", 0.0818, 0.2585, 0.6006], ["S", "4c", 0.1576, 0.224, 0.2141], ["S", "4c", 0.1574, 0.7423, 0.1785], ["S", "4c", 0.214, 0.4925, 0.7636], ["S", "4c", 0.2123, 0.9237, 0.508]], "relaxed_in": "r²SCAN+rVV10", "starting_structure": "a guess, made by putting other elements into another crystal's structure, and relaxing or resizing it with learned potentials"}, "values": {"band_gap_eV": 3.32, "gap_type": "indirect, but nearly direct", "valence_top_at": "Γ", "conduction_bottom_at": "zone-boundary point k = (0, 0, 0.5)", "least_direct_gap_eV": 3.34, "least_direct_gap_at": "zone-boundary point k = (0, 0, 0.5)"}, "ground_state": {"method": "r²SCAN+rVV10", "program": "dft", "energy_above_hull_meV_per_atom": 3, "band_gap_eV": 0.95, "magnetic_order": "ferromagnetic", "kind_of_order_is_decided_in_this_method": false}, "notes_on_the_results": {"notes": ["Both edges belong to the majority spin.", "The remaining notes are on the crystal's structure and ground state.", "The magnetic order is undecided, since the lowest states are too close to rank with confidence."]}, "run_times": {"this_property": ["HSE06 single point with band energies (24 atoms, 15 k-points, bands at 6 k-points, spin-polarised): 24 min on 32 vCPUs (Intel Xeon)."]}}